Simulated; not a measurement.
{"material": "Fm-3m LaS(100) on Ia-3 Tm₂O₃(110)", "family": "metals on semiconductors and insulators", "design": {"substrate": "Tm2O3", "film": "LaS", "fit": 1}, "method": "One abrupt interface between two stoichiometric slabs in vacuum, at 0 K, with the film strained to the substrate. Indices are on the axes of each space group's standard setting. Each crystal was relaxed beforehand in r²SCAN+rVV10 in VASP. The learned potential PET-MAD ranked its faces and endings, and with D3 chose the arrangement, and but for magnetic metals and some other magnets set the film's thinning and inner displacements and each slab's far face, which DFT holds as they are. r²SCAN+rVV10 in our DFT code (PAW, 480 eV, dipole correction) relaxed up to 6 Å on each side of the interface, and the same atoms of each slab alone, for up to three pairs of endings. The values are those of the pair with the highest work of separation less the cost of its two cuts, which is the potential's less what the bare slabs gain in DFT. Band edges are those of the unstrained bulk crystals in HSE06, plus any spin–orbit shift from r²SCAN in VASP, lined up by the atoms' potentials in each slab's middle, and followed to the interface along any field there.", "check_against_measurements": {"summary": "The barriers were compared with published measurements on 249 pairs, whatever face was measured and with a pair's two barriers related by its measured gap, and were 0.45 eV off for electrons and 0.53 for holes (root mean square), with the largest misses on wide gaps. Their differences between two substrates under one metal beat predicting none, though for electrons only narrowly without the gaps of over 5 eV, but those between two metals on one substrate didn't: they were 0.44 eV off against 0.38, though 70% of those measured at 0.2 eV or more had the right sign. The works were compared with those of 62 pairs, mostly from liquid drops on ceramics or glass and then raised by 28% (the median by which the solid metals' calculated surface energies exceed their liquids' measured surface tensions), and were 0.76 J/m² too high on average, most of all on nitrides, SiC and diamond, and their differences were worse than predicting none (1.04 against 0.54 J/m²). The dipole is unchecked. Where two metals' barriers were calculated to differ by 0.65 eV or more, the measured difference was typically a third of that, so a ranking of metals is the calculation's, and may not hold in real contacts. The 25 electron barriers that were calculated at 0.6 eV or less, with 1.5 eV or more for holes, were 0.5 eV too low on average. About a fifth of the library was added after this comparison: most of its magnets, ordered alloys and semimetals, every crystal of over 24 atoms, and those with Pr, Nd or a noble gas. Eleven electron barriers with those metals, seven of them Cr's, were then 0.77 eV off, or 0.43 without Cr on BN, which was 2.2 eV too low. Three more were stopped unfinished.", "properties": {"electron barrier": {"bar": "missed, with an error in a change of substrate of 0.63 eV, against a bar of 0.40 and 1.31 for predicting no change", "least_change_taken_as_resolved": "0.65 eV"}, "hole barrier": {"bar": "missed, with an error in a change of substrate of 0.80 eV, against a bar of 0.40 and 1.71 for predicting no change", "least_change_taken_as_resolved": "0.8 eV"}}, "failed": {"a barrier's change between two metals on one substrate": "an error of 0.44 eV, against a bar of 0.40 and 0.38 for predicting no change", "work of separation": "an error in a change of 1.04 J/m², against a bar of 0.45 and 0.54 for predicting no change"}}, "warnings": ["The 4f electrons of Tm are held in the core, as for a trivalent atom, by pslibrary's PAW files with an added f projector that was set by agreement with VASP.", "Only those faces of Tm₂O₃ that have small cells were tried, so it may have one of lower energy.", "Nothing tests how far the two crystals would react in time, or whether this interface could be grown. Other faces, endings or oxygen contents can give very different values."], "caution": "Some of these results are doubtful; see the notes after them.", "substrate": {"formula": "Tm2O3", "space_group": "Ia-3", "lattice_lengths_A": [10.362, 10.362, 10.362], "face": "(110)", "cells_in_the_ending": 1, "outer_planes_before_relaxing": "Tm₃O₃, TmO₃ at 0.4 Å, TmO₃ at 1.9 Å, Tm₃O₂ at 2.2 Å", "on_the_relaxed_bare_face": "each element's outermost atom lies at a depth of 0.0 Å for O and 0.1 Å for Tm", "hse06_gap_eV": 5.64, "r2scan_rvv10_gap_without_spin_orbit_coupling_eV": 4.57, "spin_orbit_coupling_included": true, "bare_ionisation_energy_eV": 6.03, "bare_electron_affinity_eV": 0.39}, "film": {"formula": "LaS", "space_group": "Fm-3m", "lattice_lengths_A": [5.866, 5.866, 5.866], "face": "(100)", "cells_in_the_ending": 1, "outer_planes_before_relaxing": "LaS, LaS at 2.9 Å", "on_the_relaxed_bare_face": "each element's outermost atom lies at a depth of 0.0 Å for S and 0.3 Å for La", "note": "The lattice lengths are the unstrained crystal's, and the bare levels the strained film's.", "bare_work_function_eV": 2.04}, "fit": "9 cells of LaS(100) on 2 of Tm₂O₃(110), with [01-3] along [1-1-1], in 151.9 Å² and 272 atoms; the film is strained by +2.0% and −3.8% in the plane and +0.5% along its normal", "values": {"electron_barrier_eV": 1.02, "hole_barrier_eV": 4.63, "work_of_separation_J_per_m2": 0.96, "shortest_distance_across_A": 2.46, "interface_dipole_eV": 0.64}, "standard_errors": {"work_of_separation_J_per_m2": 0.01, "electron_barrier_eV": 0.09, "hole_barrier_eV": 0.09, "shortest_distance_across_A": 0.04}, "definitions": {"electron_barrier_eV": "The substrate's conduction edge less the Fermi level.", "hole_barrier_eV": "The Fermi level less the substrate's valence edge.", "work_of_separation_J_per_m2": "The energy to part the interface into two relaxed slabs, with the film still strained.", "shortest_distance_across_A": "The shortest distance between an atom of the substrate and one of the film.", "interface_dipole_eV": "How far joining raises the film's levels against the substrate's, from where a common vacuum level puts them.", "standard_errors": "Rough allowances for tied endings, a field in a slab, charge in r²SCAN's bands or a semimetal's gap on the k-mesh. They aren't statistical, and leave out the method's own error."}, "search": ["the learned potential PET-MAD, with D3's dispersion, relaxed 32 placings of 2 pairs of endings, and has a work of separation of 1.05 J/m² for this one", "Tm₂O₃ ends, before relaxing and in one cell of its face, in Tm₃O₃, TmO₃ at 0.4 Å, TmO₃ at 1.9 Å, Tm₃O₂ at 2.2 Å", "LaS ends, before relaxing and in one cell of its face, in LaS, LaS at 2.9 Å", "the potential has no spin, and was given Y in place of Tm"], "other_endings": ["in the same DFT with Tm₂O₃ ending in TmO₃, Tm₃O₂ at 0.4 Å, O at 0.6 Å, Tm₃O₃ at 2.0 Å, which ranks 0.02 J/m² behind: electron barrier 0.83 eV, hole barrier 4.82 eV, dipole +0.63 eV and work of separation 0.94 J/m², with a bare ionisation energy of 6.23 eV for Tm₂O₃ and La–O nearest across (its joined cell's furthest atom, of Tm, moved 0.75 Å; less sure, for a field in a slab)", "another pair of endings ties with the first, in this ranking or in the potential's alone, so its values could have come first"], "bonding": "shortest distance across 2.46 Å (La–O, the film's atom first); contacts within 1.17 times their covalent radii and 0.7 Å of both atoms' shortest: La–O 5.3 per nm² at 2.46–2.91 Å, S–Tm 4.0 per nm² at 2.63–2.84 Å, La–Tm 2.0 per nm² at 3.24–3.51 Å", "structure": {"cell_A": [[8.974, 0.0, 0.0], [2.991, 16.922, 0.0], [0.0, 0.0, 43.2]], "symbols": "O Tm O O Tm Tm O O Tm O Tm O O O Tm Tm O O O Tm O Tm O O Tm Tm O O Tm O Tm O O O Tm Tm O O O Tm O Tm O O Tm Tm O O Tm O Tm O O O Tm Tm O O O Tm O Tm O O Tm Tm O O Tm O Tm O O O Tm Tm O O O Tm O Tm O O Tm Tm O O Tm O Tm O O O Tm Tm O O O Tm O Tm O O Tm Tm O O Tm O Tm O O O Tm Tm O O O Tm O Tm O O Tm Tm O O Tm O Tm O O O Tm Tm O O O Tm O Tm O O Tm Tm O O Tm O Tm O O O Tm Tm O O O Tm O Tm O O Tm Tm O O Tm O Tm O O O Tm Tm O O O Tm O Tm O O Tm Tm O O Tm O Tm O O O Tm Tm O O O Tm La S La S La S La S La S La S La S La S La S La S La S La S La S La S La S La S La S La S La S La S La S La S La S La S La S La S La S La S La S La S La S La S La S La S La S La S", "substrate_atoms": 200, "positions_from_the_learned_potential_A": [[0.82, 4.18, 7.15], [4.27, 0.22, 7.32], [3.78, 2.33, 7.21], [6.54, 5.84, 7.35], [1.49, 2.15, 7.5], [4.52, 6.4, 7.56], [2.39, 6.8, 7.37], [8.28, 1.86, 7.72], [7.72, 4.06, 7.71], [2.24, 0.0, 7.77], [1.67, 5.23, 8.89], [5.14, 7.65, 9.16], [5.13, 0.75, 9.2], [3.95, 5.12, 9.17], [4.3, 2.92, 9.29], [7.31, 7.12, 9.23], [6.46, 3.32, 9.46], [2.0, 3.0, 9.45], [8.5, 5.26, 9.44], [7.33, 1.22, 9.57], [8.24, 8.37, 10.88], [4.28, 6.45, 10.99], [1.98, 6.26, 10.95], [8.52, 2.25, 11.16], [7.49, 4.24, 11.22], [7.48, 16.92, 11.23], [6.46, 6.21, 11.29], [3.99, 2.2, 11.44], [1.7, 2.0, 11.45], [6.72, 0.06, 11.55], [7.68, 7.26, 12.88], [6.44, 3.17, 12.96], [3.97, 5.47, 12.97], [8.52, 5.14, 13.05], [1.69, 5.57, 13.13], [7.68, 1.34, 13.13], [2.01, 3.4, 13.21], [9.82, 7.68, 13.28], [0.84, 0.78, 13.29], [4.29, 3.31, 13.37], [3.83, 8.46, 14.64], [7.28, 4.37, 14.72], [6.69, 6.58, 14.72], [3.7, 1.79, 14.87], [4.49, 6.35, 14.96], [1.5, 2.12, 14.96], [8.26, 2.44, 15.04], [2.28, 6.11, 15.19], [1.69, 8.32, 15.2], [5.14, 4.24, 15.28], [7.68, 0.92, 16.55], [2.15, 3.45, 16.63], [8.13, 5.01, 16.63], [0.98, 0.83, 16.71], [7.28, 7.12, 16.79], [4.29, 2.89, 16.79], [9.43, 7.55, 16.87], [5.0, 7.22, 16.95], [5.53, 1.06, 16.95], [1.3, 5.43, 17.03], [5.27, 4.14, 18.3], [1.3, 2.26, 18.38], [7.99, 2.07, 18.39], [2.53, 6.49, 18.54], [4.49, -0.0, 18.62], [7.48, 4.23, 18.62], [3.45, 1.97, 18.71], [6.96, 6.39, 18.86], [4.68, 6.21, 18.86], [9.69, 4.32, 18.94], [4.61, 3.04, 20.29], [9.48, 7.43, 20.39], [0.93, 1.22, 20.38], [5.45, 0.89, 20.51], [7.6, 1.32, 20.46], [1.65, 5.54, 20.49], [5.0, 7.61, 20.68], [6.77, 3.45, 20.73], [3.79, 5.01, 20.73], [7.3, 7.51, 20.72], [9.64, 4.16, 22.07], [4.23, 0.08, 22.18], [3.58, 2.3, 22.24], [6.68, 6.0, 22.32], [1.3, 2.05, 22.39], [4.42, 6.27, 22.53], [2.2, 6.59, 22.52], [8.0, 1.73, 22.7], [7.45, 3.98, 22.8], [5.08, 16.92, 22.72], [1.49, 5.03, 23.88], [5.29, 7.64, 24.06], [4.67, 0.53, 24.48], [3.67, 4.85, 24.14], [3.87, 2.74, 24.36], [7.36, 7.12, 24.07], [6.15, 3.08, 24.56], [1.55, 2.75, 24.53], [8.4, 5.32, 24.36], [6.84, 0.96, 24.4], [6.8, 12.64, 7.15], [10.25, 8.68, 7.32], [9.76, 10.79, 7.21], [3.55, 14.3, 7.35], [7.48, 10.62, 7.5], [10.51, 14.86, 7.56], [8.37, 15.26, 7.37], [5.29, 10.32, 7.72], [4.73, 12.52, 7.71], [8.22, 8.46, 7.77], [7.66, 13.69, 8.89], [11.13, 16.11, 9.16], [2.14, 9.21, 9.2], [9.94, 13.58, 9.17], [10.28, 11.38, 9.29], [4.32, 15.59, 9.23], [3.47, 11.78, 9.46], [7.98, 11.46, 9.45], [5.51, 13.73, 9.44], [4.34, 9.68, 9.57], [5.25, 16.84, 10.88], [10.27, 14.92, 10.99], [7.97, 14.72, 10.95], [5.53, 10.72, 11.16], [4.5, 12.7, 11.22], [10.47, 8.45, 11.23], [3.46, 14.67, 11.29], [9.97, 10.66, 11.44], [7.68, 10.46, 11.45], [3.72, 8.52, 11.55], [4.68, 15.72, 12.88], [3.45, 11.63, 12.96], [9.95, 13.93, 12.97], [5.53, 13.6, 13.05], [7.68, 14.03, 13.13], [4.68, 9.8, 13.13], [7.99, 11.86, 13.21], [6.82, 16.14, 13.28], [6.82, 9.24, 13.29], [10.27, 11.77, 13.37], [9.82, 16.92, 14.64], [4.29, 12.83, 14.72], [3.7, 15.04, 14.72], [9.69, 10.25, 14.87], [10.47, 14.81, 14.96], [7.48, 10.58, 14.96], [5.27, 10.9, 15.04], [8.26, 14.57, 15.19], [7.68, 16.78, 15.2], [11.12, 12.7, 15.28], [4.68, 9.38, 16.55], [8.13, 11.91, 16.63], [5.14, 13.47, 16.63], [6.96, 9.29, 16.71], [4.29, 15.58, 16.79], [10.27, 11.35, 16.79], [6.44, 16.01, 16.87], [10.98, 15.68, 16.95], [2.53, 9.52, 16.95], [7.28, 13.89, 17.03], [2.28, 12.6, 18.3], [7.28, 10.72, 18.38], [5.0, 10.53, 18.39], [8.52, 14.95, 18.54], [10.47, 8.46, 18.62], [4.49, 12.69, 18.62], [9.43, 10.43, 18.71], [3.97, 14.85, 18.86], [10.67, 14.67, 18.86], [6.69, 12.78, 18.94], [10.7, 11.5, 20.24], [6.46, 15.81, 20.43], [7.06, 9.72, 20.42], [2.58, 9.4, 20.43], [4.75, 9.8, 20.5], [7.71, 13.99, 20.5], [10.97, 16.05, 20.66], [3.9, 11.97, 20.74], [9.84, 13.48, 20.74], [4.27, 15.97, 20.71], [7.02, 12.7, 22.24], [10.45, 8.61, 22.18], [9.88, 10.89, 22.24], [3.74, 14.51, 22.41], [7.68, 10.58, 22.44], [10.51, 14.79, 22.45], [8.35, 15.16, 22.61], [5.44, 10.38, 22.6], [4.84, 12.6, 22.66], [8.28, 8.47, 22.75], [7.85, 13.56, 24.14], [11.16, 16.1, 24.41], [2.52, 9.36, 24.05], [10.1, 13.59, 24.34], [10.65, 11.41, 24.26], [4.34, 15.65, 24.21], [3.91, 11.83, 24.49], [8.36, 11.35, 24.64], [5.7, 13.95, 24.51], [4.59, 9.62, 24.37], [7.93, 13.9, 35.79], [5.27, 12.96, 36.05], [5.27, 12.96, 32.98], [7.93, 13.9, 32.97], [7.89, 13.91, 30.01], [5.21, 12.97, 29.83], [4.97, 12.84, 26.51], [7.82, 13.87, 26.98], [6.6, 0.74, 35.79], [6.93, 16.72, 36.05], [6.93, 16.72, 32.98], [6.6, 0.74, 32.97], [6.66, 0.73, 30.05], [6.97, 16.71, 29.91], [7.15, 16.78, 26.92], [6.9, 0.84, 27.09], [4.27, 15.78, 35.79], [10.59, 14.84, 36.05], [10.58, 14.84, 32.98], [4.27, 15.78, 32.97], [4.29, 15.78, 30.0], [10.58, 14.84, 29.84], [10.58, 14.78, 26.44], [4.35, 15.87, 26.97], [8.26, 4.5, 35.79], [5.6, 3.56, 36.05], [5.6, 3.56, 32.98], [8.26, 4.5, 32.97], [8.31, 4.48, 30.14], [5.66, 3.54, 29.96], [5.9, 3.76, 26.94], [8.47, 4.57, 27.27], [2.94, 2.62, 35.79], [9.26, 1.68, 36.05], [9.26, 1.68, 32.98], [2.94, 2.62, 32.97], [3.01, 2.6, 30.08], [0.35, 1.67, 29.88], [0.66, 1.95, 26.75], [3.3, 2.7, 27.17], [9.92, 8.26, 35.79], [7.26, 7.32, 36.05], [7.26, 7.32, 32.98], [9.92, 8.26, 32.97], [9.87, 8.26, 30.08], [7.24, 7.32, 30.21], [7.2, 7.32, 27.52], [9.73, 8.17, 26.84], [4.6, 6.38, 35.79], [1.95, 5.44, 36.05], [1.94, 5.44, 32.98], [4.6, 6.38, 32.97], [4.59, 6.39, 30.12], [1.96, 5.42, 30.15], [2.08, 5.51, 27.4], [4.65, 6.41, 27.13], [2.61, 12.02, 35.79], [8.93, 11.08, 36.05], [8.92, 11.08, 32.98], [2.61, 12.02, 32.97], [2.54, 12.03, 30.05], [8.85, 11.1, 29.99], [8.58, 10.95, 27.03], [2.3, 11.89, 27.1], [6.26, 10.14, 35.79], [3.61, 9.2, 36.05], [3.6, 9.2, 32.98], [6.26, 10.14, 32.97], [6.18, 10.15, 30.04], [3.54, 9.22, 30.16], [3.32, 9.05, 27.43], [5.92, 10.03, 26.9]], "relaxed_positions_A": [[0.82, 4.18, 7.15], [4.27, 0.22, 7.32], [3.78, 2.33, 7.21], [6.54, 5.84, 7.35], [1.49, 2.15, 7.5], [4.52, 6.4, 7.56], [2.39, 6.8, 7.37], [8.28, 1.86, 7.72], [7.72, 4.06, 7.71], [2.24, 0.0, 7.77], [1.67, 5.23, 8.89], [5.14, 7.65, 9.16], [5.13, 0.75, 9.2], [3.95, 5.12, 9.17], [4.3, 2.92, 9.29], [7.31, 7.12, 9.23], [6.46, 3.32, 9.46], [2.0, 3.0, 9.45], [8.5, 5.26, 9.44], [7.33, 1.22, 9.57], [8.24, 8.37, 10.88], [4.28, 6.45, 10.99], [1.98, 6.26, 10.95], [8.52, 2.25, 11.16], [7.49, 4.24, 11.22], [7.48, 16.92, 11.23], [6.46, 6.21, 11.29], [3.99, 2.2, 11.44], [1.7, 2.0, 11.45], [6.72, 0.06, 11.55], [7.68, 7.26, 12.88], [6.44, 3.17, 12.96], [3.97, 5.47, 12.97], [8.52, 5.14, 13.05], [1.69, 5.57, 13.13], [7.68, 1.34, 13.13], [2.01, 3.4, 13.21], [9.82, 7.68, 13.28], [0.84, 0.78, 13.29], [4.29, 3.31, 13.37], [3.83, 8.46, 14.64], [7.28, 4.37, 14.72], [6.69, 6.58, 14.72], [3.7, 1.79, 14.87], [4.49, 6.35, 14.96], [1.5, 2.12, 14.96], [8.26, 2.44, 15.04], [2.28, 6.11, 15.19], [1.69, 8.32, 15.2], [5.14, 4.24, 15.28], [7.68, 0.92, 16.55], [2.15, 3.45, 16.63], [8.13, 5.01, 16.63], [0.98, 0.83, 16.71], [7.28, 7.12, 16.79], [4.29, 2.89, 16.79], [9.43, 7.55, 16.87], [5.0, 7.22, 16.95], [5.53, 1.06, 16.95], [1.3, 5.43, 17.03], [5.27, 4.14, 18.3], [1.3, 2.26, 18.38], [7.99, 2.07, 18.39], [2.53, 6.49, 18.54], [4.49, 0.0, 18.62], [7.48, 4.23, 18.62], [3.45, 1.97, 18.71], [6.96, 6.39, 18.86], [4.68, 6.21, 18.86], [9.69, 4.32, 18.94], [4.64, 3.04, 20.24], [9.46, 7.43, 20.28], [0.92, 1.2, 20.26], [5.48, 0.89, 20.41], [7.61, 1.33, 20.42], [1.69, 5.58, 20.41], [5.02, 7.63, 20.53], [6.79, 3.44, 20.62], [3.82, 5.02, 20.61], [7.29, 7.55, 20.65], [9.73, 4.16, 21.86], [4.21, 0.09, 22.06], [3.56, 2.27, 22.01], [6.69, 6.01, 22.16], [1.33, 2.05, 22.25], [4.44, 6.31, 22.4], [2.25, 6.64, 22.33], [8.09, 1.8, 22.52], [7.52, 4.01, 22.65], [5.06, 16.91, 22.59], [1.56, 5.0, 23.63], [5.34, 7.72, 23.82], [4.75, 0.63, 24.14], [3.74, 4.86, 23.83], [3.92, 2.77, 24.09], [7.36, 7.1, 23.86], [6.17, 3.13, 24.21], [1.68, 2.87, 24.21], [8.51, 5.38, 24.06], [6.9, 1.04, 24.19], [6.8, 12.64, 7.15], [10.25, 8.68, 7.32], [9.76, 10.79, 7.21], [3.55, 14.3, 7.35], [7.48, 10.62, 7.5], [10.51, 14.86, 7.56], [8.37, 15.26, 7.37], [5.29, 10.32, 7.72], [4.73, 12.52, 7.71], [8.22, 8.46, 7.77], [7.66, 13.69, 8.89], [11.13, 16.11, 9.16], [2.14, 9.21, 9.2], [9.94, 13.58, 9.17], [10.28, 11.38, 9.29], [4.32, 15.59, 9.23], [3.47, 11.78, 9.46], [7.98, 11.46, 9.45], [5.51, 13.73, 9.44], [4.34, 9.68, 9.57], [5.25, 16.84, 10.88], [10.27, 14.92, 10.99], [7.97, 14.72, 10.95], [5.53, 10.72, 11.16], [4.5, 12.7, 11.22], [10.47, 8.45, 11.23], [3.46, 14.67, 11.29], [9.97, 10.66, 11.44], [7.68, 10.46, 11.45], [3.72, 8.52, 11.55], [4.68, 15.72, 12.88], [3.45, 11.63, 12.96], [9.95, 13.93, 12.97], [5.53, 13.6, 13.05], [7.68, 14.03, 13.13], [4.68, 9.8, 13.13], [7.99, 11.86, 13.21], [6.82, 16.14, 13.28], [6.82, 9.24, 13.29], [10.27, 11.77, 13.37], [9.82, 16.92, 14.64], [4.29, 12.83, 14.72], [3.7, 15.04, 14.72], [9.69, 10.25, 14.87], [10.47, 14.81, 14.96], [7.48, 10.58, 14.96], [5.27, 10.9, 15.04], [8.26, 14.57, 15.19], [7.68, 16.78, 15.2], [11.12, 12.7, 15.28], [4.68, 9.38, 16.55], [8.13, 11.91, 16.63], [5.14, 13.47, 16.63], [6.96, 9.29, 16.71], [4.29, 15.58, 16.79], [10.27, 11.35, 16.79], [6.44, 16.01, 16.87], [10.98, 15.68, 16.95], [2.53, 9.52, 16.95], [7.28, 13.89, 17.03], [2.28, 12.6, 18.3], [7.28, 10.72, 18.38], [5.0, 10.53, 18.39], [8.52, 14.95, 18.54], [10.47, 8.46, 18.62], [4.49, 12.69, 18.62], [9.43, 10.43, 18.71], [3.97, 14.85, 18.86], [10.67, 14.67, 18.86], [6.69, 12.78, 18.94], [10.72, 11.49, 20.19], [6.43, 15.83, 20.31], [7.03, 9.7, 20.3], [2.59, 9.38, 20.34], [4.75, 9.8, 20.44], [7.72, 14.03, 20.46], [10.97, 16.08, 20.53], [3.89, 11.94, 20.62], [9.84, 13.47, 20.62], [4.26, 16.0, 20.65], [7.02, 12.68, 22.04], [10.42, 8.62, 22.08], [9.85, 10.83, 22.07], [3.71, 14.5, 22.21], [7.68, 10.59, 22.31], [10.47, 14.81, 22.33], [8.3, 15.14, 22.39], [5.46, 10.42, 22.43], [4.85, 12.62, 22.5], [8.27, 8.47, 22.6], [7.83, 13.53, 23.92], [11.09, 16.09, 24.08], [2.52, 9.36, 23.86], [10.05, 13.54, 24.03], [10.63, 11.43, 24.05], [4.27, 15.6, 23.99], [3.83, 11.82, 24.17], [8.32, 11.38, 24.33], [5.66, 13.94, 24.21], [4.57, 9.68, 24.15], [7.86, 13.89, 35.5], [5.21, 12.95, 35.76], [5.2, 12.95, 32.69], [7.86, 13.89, 32.68], [7.84, 13.9, 29.71], [5.16, 12.96, 29.56], [4.94, 12.91, 26.32], [7.77, 13.88, 26.67], [6.53, 0.73, 35.5], [6.87, 16.71, 35.76], [6.87, 16.71, 32.69], [6.53, 0.73, 32.68], [6.59, 0.72, 29.73], [6.9, 16.7, 29.66], [7.13, 16.8, 26.64], [6.81, 0.83, 26.81], [4.21, 15.77, 35.5], [10.52, 14.83, 35.76], [10.52, 14.83, 32.69], [4.21, 15.77, 32.68], [4.22, 15.77, 29.7], [10.52, 14.83, 29.56], [10.53, 14.81, 26.25], [4.31, 15.88, 26.68], [8.2, 4.49, 35.5], [5.54, 3.55, 35.76], [5.54, 3.55, 32.69], [8.2, 4.49, 32.68], [8.24, 4.47, 29.83], [5.58, 3.56, 29.71], [5.83, 3.72, 26.72], [8.37, 4.6, 26.97], [2.88, 2.61, 35.5], [9.19, 1.67, 35.76], [9.19, 1.67, 32.69], [2.88, 2.61, 32.68], [2.94, 2.59, 29.77], [0.28, 1.66, 29.7], [0.54, 1.9, 26.7], [3.24, 2.69, 26.83], [9.86, 8.25, 35.5], [7.2, 7.31, 35.76], [7.2, 7.31, 32.69], [9.86, 8.25, 32.68], [9.81, 8.27, 29.73], [7.19, 7.3, 29.89], [7.03, 7.38, 27.17], [9.61, 8.15, 26.63], [4.54, 6.37, 35.5], [1.88, 5.43, 35.76], [1.88, 5.43, 32.69], [4.54, 6.37, 32.68], [4.52, 6.38, 29.8], [1.89, 5.43, 29.85], [1.99, 5.44, 27.09], [4.53, 6.39, 26.84], [2.55, 12.01, 35.5], [8.86, 11.07, 35.76], [8.86, 11.07, 32.69], [2.54, 12.01, 32.68], [2.48, 12.01, 29.74], [8.79, 11.08, 29.73], [8.51, 10.98, 26.75], [2.24, 11.91, 26.79], [6.2, 10.13, 35.5], [3.54, 9.19, 35.76], [3.54, 9.19, 32.69], [6.2, 10.13, 32.68], [6.12, 10.14, 29.69], [3.49, 9.21, 29.82], [3.19, 9.06, 27.02], [5.82, 10.05, 26.62]], "largest_force_eV_per_A": 0.074}, "notes_on_the_results": {"known_limit": "Against measurements of liquid metals on crystals with a gap, this method's works of separation did worse than predicting no change. They are those of ideal, clean faces, and can be many times the measured ones, above all on diamond, SiC and nitrides. Where our DFT code holds a lanthanide's 4f shell in the core, it uses pslibrary's PAW files with an added f projector. That projector was set by agreement with VASP, so a repeat in VASP isn't wholly independent. "}, "run_times": ["structure search with the learned potential PET-MAD and D3 (272 atoms): 511 s on 16 vCPUs (AMD EPYC).", "r²SCAN+rVV10 potentials and edges of a bulk crystal in our DFT code (40 atoms): 13 s on 16 vCPUs (AMD EPYC).", "HSE06 band edges of a bulk crystal in our DFT code (40 atoms): 82 s on 60 vCPUs (AMD EPYC).", "r²SCAN+rVV10 relaxation of a slab in our DFT code, 6 runs (72 to 272 atoms): 104 to 3,695 s each on 16 vCPUs (AMD EPYC, Intel Xeon).", "r²SCAN+rVV10 single point of a slab in our DFT code, 2 runs (272 atoms): 400 to 533 s each on 60 vCPUs (AMD EPYC).", "r²SCAN+rVV10 single point of a slab in our DFT code, 3 runs (72 to 200 atoms): 76 to 297 s each on 16 vCPUs (Intel Xeon)."]}